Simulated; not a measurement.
{"formula": "Sr6SbP3", "space_group": "P2_1/m", "property": "orbital make-up of the electronic states", "method": {"name": "r²SCAN+rVV10, with Löwdin's projections of the states", "program": "our DFT code", "known_error": "In our tests on 61 crystals, our DFT code and VASP agreed within 0.05 eV on a centre and 1 point on a share nine times in ten, but another choice of orbitals often changes a share by 10 to 60% of itself, and typically moves a centre by 0.1 eV, or by 0.3 for an early metal's d and 0.7 for a metal's p."}, "notes": ["Our DFT code projects the states on free atoms' orbitals, made orthogonal by Löwdin's method, and our own script averages over energy, so counts and shares are approximate.", "A shell's centre is the mean energy of the middle 80% of its filled states, over all its element's atoms, and its marks are the means around their 10% and 90% points. Its count includes its share of the bonds, so a formally empty shell has one too.", "Energies are from the valence-band top, and states are counted down to −17 eV. A shell may have gaps between its marks, so its centre is a mean and needn't be a level. Weight in a distant band can pull a mark far out, and the centre too.", "The shares of the highest filled and the lowest empty state are means over any states that are degenerate with them. Those within 0.3 eV can differ, since a flatter band nearby can outweigh that state.", "The rest of the states lies in shells that aren't named, such as most elements' outer s, or in no orbital, as between the atoms. At the lowest empty state it is so large that the named shells are a poor description. Most metals' empty p shells aren't projected on, so their neighbours' counts and shares take in part of that weight.", "The empty d shell of Sr is projected on for the shares, and not for the counts.", "The d shell of Sr is wide enough to take in part of the neighbours' states, so its weight in the filled states can be too high.", "These states are calculated without spin–orbit coupling, which would split Sb 5p.", "The remaining notes are on the crystal's structure and ground state.", "Without spin–orbit coupling, a narrow gap in r²SCAN+rVV10 of a compound of Sb, Te, Hg or Tl can be too wide as well as too narrow."], "structure": {"cell": {"a": 12.219, "b": 4.603, "c": 12.625, "beta": 106.86}, "sites": [["Sr", "2e", 0.0344, 0.25, 0.399], ["Sr", "2e", 0.099, 0.25, 0.941], ["Sr", "2e", 0.3787, 0.25, 0.5472], ["Sr", "2e", 0.5776, 0.25, 0.9104], ["Sr", "2e", 0.7015, 0.25, 0.2364], ["Sr", "2e", 0.7786, 0.25, 0.7253], ["Sb", "2e", 0.4396, 0.25, 0.3001], ["P", "2e", 0.0498, 0.25, 0.1693], ["P", "2e", 0.335, 0.25, 0.9165], ["P", "2e", 0.817, 0.25, 0.4886]], "relaxed_in": "r²SCAN+rVV10", "starting_structure": "a guess, made by putting other elements into another crystal's structure, and relaxing or resizing it with learned potentials"}, "values": {"filled_shells": {"Sb 5s": {"electrons_per_atom": 1.8, "centre_eV": -8.0, "lower_mark_eV": -8.1, "upper_mark_eV": -7.6}, "Sb 5p": {"electrons_per_atom": 5.0, "centre_eV": -1.11, "lower_mark_eV": -2.2, "upper_mark_eV": -0.4}, "P 3p": {"electrons_per_atom": 4.9, "centre_eV": -1.35, "lower_mark_eV": -2.2, "upper_mark_eV": -0.8}}, "shares_within_0.3_eV_of_the_valence_band_top_percent": {"Sb 5p": 67, "Sr 4d": 22, "P 3p": 8, "the rest": 3}, "shares_within_0.3_eV_of_the_conduction_band_bottom_percent": {"Sr 4d": 80, "P 3p": 3, "the rest": 16}, "shares_of_the_highest_filled_state_percent": {"Sb 5p": 71, "P 3p": 14, "Sr 4d": 13, "the rest": 3}, "shares_of_the_lowest_empty_state_percent": {"Sr 4d": 21, "Sb 5s": 5, "P 3p": 3, "the rest": 71}}, "ground_state": {"method": "r²SCAN+rVV10", "program": "our DFT code", "energy_above_hull_meV_per_atom": 2, "magnetic_order": "none"}, "run_times": {"this_property": ["Our DFT code, r²SCAN+rVV10 single point with density of states, 2 runs (20 atoms, 54 k-points, 300-point k-mesh for the density of states): 71 to 82 s each on 16 vCPUs (AMD EPYC).", "Of these, the runs added for the analysis of the shells (methods run: r²SCAN+rVV10) used 19 vCPU-minutes.", "Of these, the runs added for the analysis of the band edges (methods run: r²SCAN+rVV10) used 22 vCPU-minutes.", "A calculation may also rest on runs that weren't added for it."]}}